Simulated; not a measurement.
{"material": "P4₂/nmc ZrO₂(100) on Pna2₁ MgGeN₂(010)", "family": "junctions of semiconductors and insulators", "design": {"substrate": "MgGeN2", "film": "ZrO2 P4_2/nmc", "fit": 1}, "method": "One abrupt interface between two stoichiometric slabs in vacuum, at 0 K, with the film strained to the substrate. Indices are on the axes of each space group's standard setting. Each crystal was relaxed beforehand in r²SCAN+rVV10 in VASP. The learned potential PET-MAD ranked its faces and endings, and with D3 chose the arrangement, and but for magnetic metals and some other magnets set the film's thinning and inner displacements and each slab's far face, which DFT holds as they are. r²SCAN+rVV10 in our DFT code (PAW, 480 eV, dipole correction) relaxed up to 6 Å on each side of the interface, and the same atoms of each slab alone, for up to three pairs of endings. The values are those of the pair with the highest work of separation less the cost of its two cuts, which is the potential's less what the bare slabs gain in DFT. Band edges are those of the unstrained bulk crystals in HSE06, plus any spin–orbit shift from r²SCAN in VASP, lined up by the atoms' potentials in each slab's middle, and followed to the interface along any field there.", "check_against_measurements": {"summary": "The valence offsets were compared with published measurements on 103 pairs, whatever face was measured, and the conduction offsets on 40, many of them derived from measured gaps. They were 0.91 and 0.93 eV off (root mean square). Half of the valence offsets were within 0.38 eV, but 19 missed by over 1 eV, and the worst by 3.9 eV. Sorted afterwards, those with a face that is said to be made neutral by a partly filled plane, or with a warning of a field, did no better than predicting no change, and those with a gap of over 6 eV were about 1.2 eV off. The work and the dipole are unchecked. About a fifth of the library was added after this comparison: most of its magnets, ordered alloys and semimetals, every crystal of over 24 atoms, and those with Pr, Nd or a noble gas.", "properties": {"valence offset": {"bar": "missed, with a mean error in a change of 0.92 eV, against a bar of 0.35 and 1.76 for predicting no change", "least_change_taken_as_resolved": "0.95 eV"}, "conduction offset": {"bar": "missed, with a mean error in a change of 0.70 eV, against a bar of 0.35 and 1.42 for predicting no change", "least_change_taken_as_resolved": "0.95 eV"}}}, "warnings": ["Nothing tests how far the two crystals would react in time, or whether this interface could be grown. Other faces, endings or oxygen contents can give very different values."], "caution": "Some of these results are doubtful; see the notes after them.", "substrate": {"formula": "MgGeN2", "space_group": "Pna2_1", "lattice_lengths_A": [5.491, 6.593, 5.162], "face": "(010)", "cells_in_the_ending": 1, "outer_planes_before_relaxing": "MgGeN₂, MgGeN₂ at 1.8 Å", "on_the_relaxed_bare_face": "each element's outermost atom lies at a depth of 0.0 Å for N, 0.1 Å for Mg and 0.4 Å for Ge", "hse06_gap_eV": 4.17, "r2scan_rvv10_gap_without_spin_orbit_coupling_eV": 3.33, "spin_orbit_coupling_included": true, "bare_ionisation_energy_eV": 6.5, "bare_electron_affinity_eV": 2.33}, "film": {"formula": "ZrO2", "space_group": "P4_2/nmc", "lattice_lengths_A": [3.596, 3.596, 5.201], "face": "(100)", "cells_in_the_ending": 1, "outer_planes_before_relaxing": "ZrO₂, ZrO₂ at 1.8 Å", "on_the_relaxed_bare_face": "each element's outermost atom lies at a depth of 0.0 Å for O and 0.3 Å for Zr", "note": "The lattice lengths are the unstrained crystal's, and the bare levels the strained film's.", "hse06_gap_eV": 5.69, "r2scan_rvv10_gap_without_spin_orbit_coupling_eV": 4.58, "spin_orbit_coupling_included": true, "bare_ionisation_energy_eV": 6.94, "bare_electron_affinity_eV": 1.25}, "fit": "3 cells of ZrO₂(100) on 2 of MgGeN₂(010), with [001] along [001], in 56.7 Å² and 195 atoms; the film is strained by +1.8% and −0.8% in the plane and −0.6% along its normal", "values": {"valence_offset_eV": -1.92, "conduction_offset_eV": -0.4, "work_of_separation_J_per_m2": 1.71, "shortest_distance_across_A": 1.86, "interface_dipole_eV": -1.48, "alignment": "staggered (type II), with the lower conduction edge in ZrO₂ and the higher valence edge in MgGeN₂"}, "standard_errors": {}, "definitions": {"valence_offset_eV": "The film's valence edge less the substrate's.", "conduction_offset_eV": "The film's conduction edge less the substrate's.", "work_of_separation_J_per_m2": "The energy to part the interface into two relaxed slabs, with the film still strained.", "shortest_distance_across_A": "The shortest distance between an atom of the substrate and one of the film.", "interface_dipole_eV": "How far joining raises the film's levels against the substrate's, from where a common vacuum level puts them."}, "search": ["the learned potential PET-MAD, with D3's dispersion, relaxed 32 placings of 2 pairs of endings, and has a work of separation of 1.80 J/m² for this one", "MgGeN₂ ends, before relaxing and in one cell of its face, in MgGeN₂, MgGeN₂ at 1.8 Å", "ZrO₂ ends, before relaxing and in one cell of its face, in ZrO₂, ZrO₂ at 1.8 Å"], "other_endings": ["in the same DFT with MgGeN₂ ending in another arrangement of the same planes, which ranks 0.19 J/m² behind: valence offset −1.21 eV, conduction offset +0.31 eV, dipole −0.80 eV and work of separation 1.41 J/m², with a bare ionisation energy of 6.53 eV for MgGeN₂ and O–Ge nearest across (its joined cell's furthest atom, of O, moved 1.39 Å; less sure, for a rearranged joined cell)"], "bonding": "shortest distance across 1.86 Å (O–Ge, the film's atom first); contacts within 1.17 times their covalent radii and 0.7 Å of both atoms' shortest: O–Ge 3.5 per nm² at 1.86–1.92 Å, O–Mg 5.3 per nm² at 1.93–2.07 Å, Zr–N 5.3 per nm² at 2.17–2.31 Å", "structure": {"cell_A": [[5.162, 0.0, 0.0], [0.0, 10.981, 0.0], [0.0, 0.0, 51.84]], "symbols": "N Mg Ge N N Ge Mg N N Mg Ge N N Ge Mg N N Mg Ge N N Ge Mg N N Mg Ge N N Ge Mg N N Mg Ge N N Ge Mg N N Mg Ge N N Ge Mg N N Mg Ge N N Ge Mg N N Mg Ge N N Ge Mg N N Mg Ge N N Ge Mg N N Mg Ge N N Ge Mg N N Mg Ge N N Ge Mg N N Mg Ge N N Ge Mg N Zr O O Zr O O Zr O O Zr O O Zr O O Zr O O Zr O O Zr O O Zr O O Zr O O Zr O O Zr O O Zr O O Zr O O Zr O O Zr O O Zr O O Zr O O Zr O O Zr O O Zr O O Zr O O Zr O O Zr O O Zr O O Zr O O Zr O O Zr O O Zr O O Zr O O Zr O O Zr O O Zr O O", "substrate_atoms": 96, "positions_from_the_learned_potential_A": [[0.66, 3.07, 6.74], [5.1, 4.94, 6.89], [2.33, 3.32, 7.16], [3.09, 4.95, 7.03], [3.09, 2.19, 8.4], [2.53, 0.42, 8.51], [5.15, 2.27, 8.49], [0.68, 0.33, 8.63], [3.26, 5.18, 10.05], [2.58, 3.22, 10.19], [5.12, 5.09, 10.18], [0.48, 3.3, 10.29], [0.49, 0.55, 11.7], [5.12, 2.34, 11.81], [2.58, 0.47, 11.83], [3.26, 2.42, 11.94], [0.68, 3.08, 13.35], [5.16, 5.02, 13.45], [2.54, 3.15, 13.47], [3.07, 4.94, 13.59], [3.07, 2.2, 14.99], [2.54, 0.4, 15.11], [5.16, 2.28, 15.13], [0.68, 0.33, 15.23], [3.26, 5.16, 16.65], [2.58, 3.21, 16.75], [5.12, 5.09, 16.77], [0.49, 3.3, 16.88], [0.49, 0.55, 18.29], [5.12, 2.34, 18.41], [2.58, 0.47, 18.42], [3.26, 2.42, 18.53], [0.68, 3.08, 19.94], [5.16, 5.02, 20.05], [2.54, 3.15, 20.07], [3.05, 4.94, 20.19], [3.06, 2.21, 21.6], [2.55, 0.42, 21.66], [0.01, 2.28, 21.71], [0.7, 0.32, 21.77], [3.23, 5.17, 23.3], [2.6, 3.19, 23.52], [5.07, 5.07, 23.38], [0.51, 3.32, 23.45], [0.57, 0.52, 24.74], [5.12, 2.23, 24.8], [2.53, 0.23, 24.98], [3.34, 2.12, 25.18], [0.66, 8.56, 6.74], [5.1, 10.43, 6.89], [2.33, 8.81, 7.16], [3.09, 10.44, 7.03], [3.09, 7.68, 8.4], [2.53, 5.91, 8.51], [5.15, 7.76, 8.49], [0.68, 5.82, 8.63], [3.26, 10.67, 10.05], [2.58, 8.71, 10.19], [5.12, 10.58, 10.18], [0.48, 8.79, 10.29], [0.49, 6.04, 11.7], [5.12, 7.83, 11.81], [2.58, 5.96, 11.83], [3.26, 7.91, 11.94], [0.68, 8.57, 13.35], [5.16, 10.51, 13.45], [2.54, 8.64, 13.47], [3.07, 10.43, 13.59], [3.07, 7.69, 14.99], [2.54, 5.9, 15.11], [5.16, 7.77, 15.13], [0.68, 5.82, 15.23], [3.26, 10.65, 16.65], [2.58, 8.7, 16.75], [5.12, 10.58, 16.77], [0.49, 8.79, 16.88], [0.49, 6.04, 18.29], [5.12, 7.83, 18.41], [2.58, 5.96, 18.42], [3.26, 7.91, 18.53], [0.68, 8.57, 19.94], [5.16, 10.51, 20.05], [2.54, 8.64, 20.07], [3.07, 10.43, 20.15], [3.06, 7.66, 21.57], [2.53, 5.86, 21.75], [5.15, 7.74, 21.68], [0.67, 5.81, 21.87], [3.29, 10.62, 23.14], [2.58, 8.73, 23.28], [5.13, 10.57, 23.3], [0.51, 8.74, 23.42], [0.25, 5.99, 25.0], [4.94, 7.81, 24.82], [2.08, 6.92, 25.67], [3.32, 8.48, 25.23], [3.8, 5.29, 44.78], [2.69, 7.12, 45.1], [5.12, 7.12, 45.05], [1.27, 7.12, 43.5], [2.45, 5.29, 43.26], [5.07, 5.29, 43.24], [4.16, 5.3, 41.33], [3.23, 7.12, 41.32], [0.63, 7.12, 41.48], [1.65, 7.12, 39.65], [2.66, 5.29, 39.65], [0.09, 5.29, 39.65], [4.21, 5.29, 37.87], [3.2, 7.12, 37.87], [0.61, 7.11, 37.87], [1.65, 7.12, 36.08], [2.66, 5.29, 36.08], [0.09, 5.29, 36.08], [4.21, 5.29, 34.29], [3.2, 7.12, 34.29], [0.61, 7.11, 34.29], [1.65, 7.12, 32.51], [2.66, 5.29, 32.51], [0.09, 5.29, 32.5], [4.21, 5.27, 30.74], [3.17, 7.24, 30.68], [0.57, 6.96, 30.72], [1.77, 7.05, 29.01], [2.53, 5.27, 29.52], [0.24, 5.32, 28.55], [4.41, 4.98, 26.88], [3.04, 6.48, 27.27], [0.63, 8.14, 26.44], [3.8, 8.95, 44.78], [2.69, 10.78, 45.1], [5.12, 10.78, 45.05], [1.27, 10.78, 43.5], [2.45, 8.95, 43.26], [5.07, 8.95, 43.24], [4.16, 8.96, 41.33], [3.23, 10.78, 41.32], [0.63, 10.78, 41.48], [1.65, 10.78, 39.65], [2.66, 8.95, 39.65], [0.09, 8.95, 39.65], [4.21, 8.95, 37.87], [3.2, 10.78, 37.87], [0.61, 10.78, 37.87], [1.65, 10.78, 36.08], [2.66, 8.95, 36.08], [0.09, 8.95, 36.08], [4.21, 8.95, 34.29], [3.2, 10.78, 34.29], [0.61, 10.78, 34.29], [1.65, 10.78, 32.51], [2.66, 8.95, 32.51], [0.09, 8.95, 32.5], [4.26, 8.98, 30.72], [3.18, 10.72, 30.7], [0.58, 10.83, 30.64], [1.56, 10.65, 28.8], [2.77, 8.92, 28.75], [0.21, 8.75, 28.96], [4.13, 9.2, 27.19], [2.78, 10.84, 26.95], [0.02, 10.92, 27.56], [3.8, 1.63, 44.78], [2.69, 3.46, 45.1], [5.12, 3.46, 45.05], [1.27, 3.46, 43.5], [2.45, 1.63, 43.26], [5.07, 1.63, 43.24], [4.16, 1.63, 41.33], [3.23, 3.46, 41.32], [0.63, 3.46, 41.48], [1.65, 3.46, 39.65], [2.66, 1.63, 39.65], [0.09, 1.63, 39.65], [4.21, 1.63, 37.87], [3.2, 3.46, 37.87], [0.61, 3.45, 37.87], [1.65, 3.46, 36.08], [2.66, 1.63, 36.08], [0.09, 1.63, 36.08], [4.21, 1.63, 34.29], [3.2, 3.46, 34.29], [0.61, 3.45, 34.29], [1.65, 3.46, 32.51], [2.66, 1.63, 32.51], [0.09, 1.63, 32.5], [4.19, 1.58, 30.73], [3.13, 3.34, 30.74], [0.53, 3.66, 30.78], [1.65, 3.43, 29.06], [2.55, 1.52, 28.93], [5.12, 2.1, 28.96], [3.88, 1.7, 27.25], [3.06, 3.65, 27.53], [0.3, 3.1, 26.47]], "relaxed_positions_A": [[0.66, 3.07, 6.74], [5.1, 4.94, 6.89], [2.33, 3.32, 7.16], [3.09, 4.95, 7.03], [3.09, 2.19, 8.4], [2.53, 0.42, 8.51], [5.15, 2.27, 8.49], [0.68, 0.33, 8.63], [3.26, 5.18, 10.05], [2.58, 3.22, 10.19], [5.12, 5.09, 10.18], [0.48, 3.3, 10.29], [0.49, 0.55, 11.7], [5.12, 2.34, 11.81], [2.58, 0.47, 11.83], [3.26, 2.42, 11.94], [0.68, 3.08, 13.35], [5.16, 5.02, 13.45], [2.54, 3.15, 13.47], [3.07, 4.94, 13.59], [3.07, 2.2, 14.99], [2.54, 0.4, 15.11], [5.16, 2.28, 15.13], [0.68, 0.33, 15.23], [3.26, 5.16, 16.65], [2.58, 3.21, 16.75], [5.12, 5.09, 16.77], [0.49, 3.3, 16.88], [0.49, 0.55, 18.29], [5.12, 2.34, 18.41], [2.58, 0.47, 18.42], [3.26, 2.42, 18.53], [0.68, 3.08, 19.94], [5.16, 5.02, 20.05], [2.54, 3.15, 20.07], [3.05, 4.94, 20.2], [3.06, 2.22, 21.61], [2.55, 0.43, 21.67], [0.0, 2.28, 21.7], [0.69, 0.32, 21.78], [3.22, 5.18, 23.33], [2.59, 3.19, 23.51], [5.06, 5.07, 23.39], [0.5, 3.31, 23.46], [0.55, 0.51, 24.77], [5.12, 2.23, 24.81], [2.52, 0.23, 24.98], [3.33, 2.14, 25.2], [0.66, 8.56, 6.74], [5.1, 10.43, 6.89], [2.33, 8.81, 7.16], [3.09, 10.44, 7.03], [3.09, 7.68, 8.4], [2.53, 5.91, 8.51], [5.15, 7.76, 8.49], [0.68, 5.82, 8.63], [3.26, 10.67, 10.05], [2.58, 8.71, 10.19], [5.12, 10.58, 10.18], [0.48, 8.79, 10.29], [0.49, 6.04, 11.7], [5.12, 7.83, 11.81], [2.58, 5.96, 11.83], [3.26, 7.91, 11.94], [0.68, 8.57, 13.35], [5.16, 10.51, 13.45], [2.54, 8.64, 13.47], [3.07, 10.43, 13.59], [3.07, 7.69, 14.99], [2.54, 5.9, 15.11], [5.16, 7.77, 15.13], [0.68, 5.82, 15.23], [3.26, 10.65, 16.65], [2.58, 8.7, 16.75], [5.12, 10.58, 16.77], [0.49, 8.79, 16.88], [0.49, 6.04, 18.29], [5.12, 7.83, 18.41], [2.58, 5.96, 18.42], [3.26, 7.91, 18.53], [0.68, 8.57, 19.94], [5.16, 10.51, 20.05], [2.54, 8.64, 20.07], [3.07, 10.43, 20.16], [3.06, 7.66, 21.58], [2.53, 5.86, 21.76], [5.15, 7.74, 21.67], [0.66, 5.81, 21.88], [3.28, 10.62, 23.15], [2.58, 8.73, 23.29], [5.12, 10.56, 23.31], [0.52, 8.74, 23.43], [0.23, 5.98, 25.03], [4.94, 7.81, 24.83], [2.09, 6.89, 25.65], [3.32, 8.48, 25.24], [3.8, 5.29, 44.79], [2.7, 7.12, 45.1], [5.13, 7.12, 45.06], [1.27, 7.12, 43.51], [2.46, 5.29, 43.27], [5.07, 5.29, 43.24], [4.16, 5.29, 41.34], [3.24, 7.12, 41.33], [0.64, 7.12, 41.48], [1.65, 7.12, 39.66], [2.66, 5.29, 39.66], [0.09, 5.29, 39.66], [4.22, 5.28, 37.87], [3.2, 7.11, 37.87], [0.61, 7.11, 37.87], [1.65, 7.12, 36.09], [2.66, 5.29, 36.09], [0.09, 5.29, 36.08], [4.22, 5.28, 34.3], [3.2, 7.11, 34.3], [0.61, 7.11, 34.3], [1.65, 7.12, 32.51], [2.66, 5.29, 32.51], [0.09, 5.29, 32.51], [4.22, 5.26, 30.73], [3.18, 7.23, 30.7], [0.57, 6.97, 30.73], [1.78, 7.05, 29.02], [2.54, 5.26, 29.53], [0.23, 5.31, 28.57], [4.43, 4.98, 26.88], [3.04, 6.48, 27.28], [0.64, 8.14, 26.44], [3.8, 8.95, 44.79], [2.7, 10.78, 45.1], [5.13, 10.78, 45.06], [1.27, 10.78, 43.51], [2.46, 8.95, 43.27], [5.07, 8.95, 43.24], [4.16, 8.95, 41.34], [3.24, 10.78, 41.33], [0.64, 10.78, 41.48], [1.65, 10.78, 39.66], [2.66, 8.95, 39.66], [0.09, 8.95, 39.66], [4.22, 8.94, 37.87], [3.2, 10.77, 37.87], [0.61, 10.77, 37.87], [1.65, 10.78, 36.09], [2.66, 8.95, 36.09], [0.09, 8.95, 36.08], [4.22, 8.94, 34.3], [3.2, 10.77, 34.3], [0.61, 10.77, 34.3], [1.65, 10.78, 32.51], [2.66, 8.95, 32.51], [0.09, 8.95, 32.51], [4.27, 8.97, 30.71], [3.19, 10.72, 30.73], [0.59, 10.82, 30.65], [1.56, 10.64, 28.78], [2.79, 8.92, 28.78], [0.23, 8.74, 28.96], [4.12, 9.18, 27.18], [2.76, 10.83, 26.96], [0.01, 10.91, 27.56], [3.8, 1.63, 44.79], [2.7, 3.46, 45.1], [5.13, 3.46, 45.06], [1.27, 3.46, 43.51], [2.46, 1.63, 43.27], [5.07, 1.63, 43.24], [4.16, 1.63, 41.34], [3.24, 3.46, 41.33], [0.64, 3.46, 41.48], [1.65, 3.46, 39.66], [2.66, 1.63, 39.66], [0.09, 1.63, 39.66], [4.22, 1.62, 37.87], [3.2, 3.45, 37.87], [0.61, 3.45, 37.87], [1.65, 3.46, 36.09], [2.66, 1.63, 36.09], [0.09, 1.63, 36.08], [4.22, 1.62, 34.3], [3.2, 3.45, 34.3], [0.61, 3.45, 34.3], [1.65, 3.46, 32.51], [2.66, 1.63, 32.51], [0.09, 1.63, 32.51], [4.2, 1.57, 30.72], [3.14, 3.34, 30.76], [0.54, 3.64, 30.79], [1.66, 3.43, 29.06], [2.56, 1.51, 28.96], [5.13, 2.09, 28.96], [3.87, 1.7, 27.26], [3.06, 3.65, 27.54], [0.3, 3.11, 26.48]], "largest_force_eV_per_A": 0.014}, "notes_on_the_results": {"warnings": ["The joined cell has rearranged, moving an atom of Mg in MgGeN₂ by 1.2 Å and an atom of O in ZrO₂ by 1.3 Å, and another search could end elsewhere."]}, "run_times": ["structure search with the learned potential PET-MAD and D3 (195 atoms): 511 s on 16 vCPUs (AMD EPYC).", "r²SCAN+rVV10 potentials and edges of a bulk crystal in our DFT code, 2 runs (6 to 16 atoms): 4 to 9 s each on 16 vCPUs (AMD EPYC).", "HSE06 band edges of a bulk crystal in our DFT code, 2 runs (6 to 16 atoms): 6 to 14 s each on 16 vCPUs (AMD EPYC).", "r²SCAN+rVV10 relaxation of a slab in our DFT code, 5 runs (96 to 195 atoms): 76 to 1,220 s each on 16 vCPUs (AMD EPYC, Intel Xeon).", "r²SCAN+rVV10 single point of a slab in our DFT code, 5 runs (96 to 195 atoms): 31 to 142 s each on 16 vCPUs (AMD EPYC, Intel Xeon)."]}